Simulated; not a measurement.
{"property": "cleavage with guests", "host": "Au", "host_structure": "fcc", "plane": "(1 1 1)", "guest": "Sn on Au sites", "coverage": "3.39 per nm², which is 1 in 4 of the plane's own cells", "series": ["The cleavage of fcc Au on (1 1 1), with guests on Au sites, 1 in 4 cells", "The cleavage of fcc Au on (1 1 1), with Sn on Au sites"], "definition": "The guests lie in an ordered sheet at the cut. The work of separation is the energy to part the crystal at a cut, per unit area, and so is the sum of the two new faces' energies. The rigid one moves the two sides apart with no atom relaxed, and the traction is its slope with the opening. The relaxed work's change for each guest is the guest's energy on the new face less that in the crystal, which is the segregation energy in Rice and Wang's theory of embrittlement. A negative one weakens the crystal. The number of guests is fixed, as in a fast fracture, and every cell is neutral. The relaxed work takes them from their lowest form in the crystal to their lowest on a face, and the rigid one parts the crystal as it has relaxed around them. The rigid values are those of one cut. The cut one layer further along, or one that leaves the guests on the other half, can be weaker. Other defects of the same atoms in the crystal, such as an interstitial guest beside a vacancy, weren't searched, and may be lower. The z axis is the plane's normal, so a slab's upper face is (1 1 1).", "method": "r²SCAN in VASP 6.6.1 (a patched build), on 28 sites that are 16.7 Å thick, in a cell of 5.83 × 5.83 Å at 60°, with about 12.5 Å of vacuum once they're apart. The learned potential PET-MAD ranked the plane's cuts, of which r²SCAN's lowest was taken, and searched the clean faces for a reconstruction in this cell. It then relaxed the guest from the faces' outermost Au sites, and from each sort of Au site in the crystal, in 22 relaxations. r²SCAN relaxed the lowest forms, and every value and structure here is DFT's. In the crystal the plane's lattice and the cell's lean were held, and its height relaxed on the coarser mesh, so the traction at no opening isn't quite zero. The guest was given no moment of its own in its relaxations. Proposed forms in which a layer peels off, or a whole dense plane of a clean face slides onto other sites, were left out, since in a metastable crystal they begin another phase. The slab's middle, with 4 of its atoms, was held as in the crystal. The rest was relaxed on 27 k-points, and the energy is on 81 k-points, with Methfessel–Paxton smearing of 0.3 eV and, where its faces differ, a dipole correction. A relaxation had that only if the slab has a gap and its two vacuum levels differ by over 1 eV. The closed cell has the same points in the plane, and its cut was opened by lengthening its third vector, with fewer points along that as it opens, which can move the curve's tail by up to 3% of the work. All values are from plane waves to 600 eV and the PAW datasets Au_sv_GW and Sn_d_GW. Stresses were corrected for the basis's Pulay stress. The clean cells were run without spin. PBEsol, RPBE and r²SCAN+rVV10 repeated the key energies, and the traction at r²SCAN's peak, as single points on its structures, strained to their own lattices, but for r²SCAN+rVV10, which is on r²SCAN's. The other functionals had the starting moments of r²SCAN's magnetic states, and tried no others. Bader's charges are from critic2. Neighbours are listed out to 3.56 Å, or to 1.22 times the nearest one's distance if that is more, and gaps are those on the k-mesh. There is no spin–orbit coupling, zero-point motion or temperature.", "known_errors": "On the cases calculated so far, the main method missed its check against published measurements, most of them taken from abstracts or at second hand: against solutes' measured enthalpies of segregation to elements' surfaces, the sign was right in 63 of 69. The size was off by 85% (0.33 eV) at the median of 30, and typically 1.7 times the measured one, and the order was right in 87% of the pairs whose measurements differ by over 30%. In a few tests, a finer k-mesh, a thicker slab or single points in a second code, our DFT code, moved a guest's change in the relaxed work by about 0.01 eV, or under 1% of its cell's work. A harder search of 9 random cases moved none by over 0.01 eV. Those forms are included, but a face, or a guest on a site, may have a lower one too. The changes in the rigid work and the traction depend far more on the guest's form, and on how it lies to the cut: with N in AlN, two equally low forms give the first as 0.0 and −1.0 eV. ", "change_in_the_relaxed_work_eV_per_guest": {"r2SCAN": -0.76, "PBEsol": -0.75, "RPBE": -0.55, "r2SCAN+rVV10": -0.8}, "agreement_on_that_change": "The methods agree on the sign. They span 0.25 eV, or 35% of their mean size.", "change_in_the_relaxed_work_percent": {"r2SCAN": -23.2, "PBEsol": -20.8, "RPBE": -27.0, "r2SCAN+rVV10": -17.8}, "change_in_the_rigid_work_eV_per_guest": {"r2SCAN": -0.74, "PBEsol": -0.73, "RPBE": -0.54, "r2SCAN+rVV10": -0.8}, "change_in_the_peak_traction_percent": {"r2SCAN": -24.9, "PBEsol": -21.7, "RPBE": -25.4, "r2SCAN+rVV10": -22.2}, "agreement_on_the_traction's_change": "The methods agree on the sign. They span 3.7 percentage points, or 16% of their mean size.", "relaxed_work_of_separation_J_per_m2": {"with_guests": {"r2SCAN": 1.373, "PBEsol": 1.587, "RPBE": 0.785, "r2SCAN+rVV10": 2.0}, "clean": {"r2SCAN": 1.788, "PBEsol": 2.0, "RPBE": 1.076, "r2SCAN+rVV10": 2.43}}, "peak_traction_GPa": {"with_guests": {"r2SCAN": 9.7, "PBEsol": 12.1, "RPBE": 7.28, "r2SCAN+rVV10": 11.8}, "clean": {"r2SCAN": 12.9, "PBEsol": 15.5, "RPBE": 9.77, "r2SCAN+rVV10": 15.2}}, "cut": {"bonds_broken_in_the_cell": "12 Au–Au of 2.92 Å", "outermost_atoms": "4 Au on both faces", "gap_between_its_atomic_planes_ang": 2.38}, "perfect_crystal_r2SCAN": {"space_group": "Fm-3m (225)", "conventional_cell_to_which_the_indices_refer": {"a_ang": 4.125}, "atoms": [{"element": "Au", "neighbours_ang": "12 Au at 2.917", "bader_charge_e": 0.0}]}, "guest_in_the_crystal_r2SCAN": {"distance_from_the_cut's_middle_ang": 1.23, "neighbours_ang": "6 Au at 2.917, 6 Au at 2.983", "bader_charge_e": 0.88, "expansion_along_the_normal_ang": 0.16, "starts_on_the_coarser_mesh": [{"start": "one of the search's", "ended": "as the one given"}], "structure": {"cell_ang": [[5.834, 0.0, 0.0], [2.917, 5.052, 0.0], [-2.917, -1.684, 16.831]], "atoms_ang": ["Au 1.458 0.842 1.246", "Au 2.917 1.684 3.641", "Au 4.375 2.526 6.025", "Au 5.833 3.368 8.404", "Au 7.292 4.210 10.776", "Au 8.744 5.048 13.172", "Au 2.910 3.372 1.255", "Au 4.375 4.210 3.641", "Au 5.833 5.052 6.023", "Au 7.292 5.895 8.404", "Au 8.751 6.736 10.786", "Au 10.209 7.586 13.172", "Au 11.667 8.420 15.629", "Au 4.375 0.834 1.255", "Au 5.833 1.684 3.641", "Au 7.292 2.525 6.023", "Au 8.751 3.368 8.404", "Au 10.209 4.210 10.786", "Au 11.674 5.048 13.172", "Au 13.126 5.894 15.629", "Au 5.840 3.372 1.255", "Au 7.292 4.210 3.651", "Au 8.751 5.052 6.023", "Au 10.209 5.894 8.401", "Au 11.667 6.736 10.786", "Au 13.126 7.578 13.181", "Au 14.584 8.420 15.629", "Sn 10.209 5.894 15.629"]}}, "guest_on_a_face_r2SCAN": {"face": "upper", "height_over_the_host's_outermost_atom_ang": 0.17, "neighbours_ang": "6 Au at 2.922, 1 Au at 3.111, 2 Au at 3.125", "bader_charge_e": 0.76, "work_function_eV": {"upper_face": 4.76, "lower_face": 5.17}, "starts_on_the_coarser_mesh": [{"start": "one of the search's", "ended": "as the one given"}], "structure": {"cell_ang": [[5.834, 0.0, 0.0], [2.917, 5.052, 0.0], [0.0, 0.0, 26.8]], "atoms_ang": ["Au 1.459 0.848 6.250", "Au 2.917 1.689 8.656", "Au 4.376 2.529 11.023", "Au 5.834 3.368 13.395", "Au 7.293 4.206 15.795", "Au 8.760 5.053 18.170", "Au 2.920 3.372 6.251", "Au 4.376 4.215 8.656", "Au 5.834 5.055 11.025", "Au 7.293 5.894 13.395", "Au 8.749 6.734 15.767", "Au 10.210 7.559 18.175", "Au 11.671 8.422 20.634", "Au 4.376 0.851 6.251", "Au 5.834 1.689 8.656", "Au 7.293 2.529 11.025", "Au 8.751 3.368 13.395", "Au 10.210 4.205 15.767", "Au 11.659 5.053 18.170", "Au 13.126 5.897 20.634", "Au 5.832 3.372 6.251", "Au 7.293 4.215 8.654", "Au 8.751 5.055 11.025", "Au 10.210 5.894 13.395", "Au 11.670 6.734 15.767", "Au 13.126 7.574 18.154", "Au 14.582 8.422 20.634", "Sn 10.210 5.898 20.806"]}}, "clean_slab_r2SCAN": {"work_function_eV": 5.15, "largest_move_from_the_crystal's_sites_ang": 0.03}, "rigid_opening_with_guests_r2SCAN": {"columns": ["opening_ang", "energy_J_per_m2", "traction_GPa"], "rows": ["0 | 0.0 | 0.72", "0.25 | 0.139 | 8.58", "0.45 | 0.327 | 9.7", "0.65 | 0.516 | 9.09", "0.9 | 0.723 | 7.61", "1.4 | 1.024 | 4.66", "2.2 | 1.267 | 1.84", "apart | 1.393 | –"]}, "rigid_opening_clean_r2SCAN": {"columns": ["opening_ang", "energy_J_per_m2", "traction_GPa"], "rows": ["0 | 0.0 | 0.48", "0.25 | 0.179 | 11.4", "0.45 | 0.428 | 12.9", "0.65 | 0.68 | 12.1", "0.9 | 0.954 | 10.0", "1.4 | 1.346 | 6.0", "2.2 | 1.649 | 2.31", "apart | 1.796 | –"]}, "run_times": ["r²SCAN relaxation of the crystal, in VASP (1 atoms): 191 s on 16 vCPUs (Intel Xeon).", "a search of cuts and their faces on the learned potential PET-MAD (7 atoms): 45 s on 16 vCPUs (Intel Xeon).", "r²SCAN relaxation of a slab, in VASP (7 atoms): 175 s on 16 vCPUs (AMD EPYC).", "r²SCAN relaxation of a slab, from a shake, in VASP (7 atoms): 992 s on 16 vCPUs (AMD EPYC).", "a search of faces in a wider cell on the learned potential PET-MAD (28 atoms): 192 s on 16 vCPUs (AMD EPYC).", "r²SCAN relaxation of a slab, in VASP, 2 runs (28 atoms): 1,002 to 4,080 s each on 32 vCPUs (AMD EPYC).", "r²SCAN relaxation of a slab, from a shake, in VASP (28 atoms): 2,520 s on 32 vCPUs (Intel Xeon).", "a search of a guest's sites on the learned potential PET-MAD (28 atoms): 88 s on 16 vCPUs (AMD EPYC).", "r²SCAN single point of the closed cell, in VASP, 3 runs (28 atoms): 578 to 985 s each on 32 vCPUs (AMD EPYC).", "r²SCAN single point of a slab, in VASP, 4 runs (28 atoms): 891 to 4,901 s each on 32 vCPUs (AMD EPYC).", "r²SCAN single point of a partly opened cut, in VASP, 12 runs (28 atoms): 929 to 1,706 s each on 32 vCPUs (AMD EPYC, Intel Xeon).", "PBEsol relaxation of the crystal, in VASP (1 atoms): 60 s on 16 vCPUs (AMD EPYC).", "PBEsol single point of the closed cell, in VASP, 2 runs (28 atoms): 398 to 688 s each on 32 vCPUs (AMD EPYC).", "PBEsol single point of a slab, in VASP, 4 runs (28 atoms): 378 to 1,638 s each on 32 vCPUs (AMD EPYC, Intel Xeon).", "PBEsol single point of a partly opened cut, in VASP, 2 runs (28 atoms): 486 to 849 s each on 32 vCPUs (AMD EPYC).", "RPBE relaxation of the crystal, in VASP (1 atoms): 42 s on 16 vCPUs (Intel Xeon).", "RPBE single point of the closed cell, in VASP, 2 runs (28 atoms): 582 to 913 s each on 32 vCPUs (AMD EPYC, Intel Xeon).", "RPBE single point of a slab, in VASP, 4 runs (28 atoms): 604 to 2,499 s each on 32 vCPUs (AMD EPYC, Intel Xeon).", "RPBE single point of a partly opened cut, in VASP, 2 runs (28 atoms): 858 to 865 s each on 32 vCPUs (AMD EPYC).", "r²SCAN+rVV10 single point of the closed cell, in VASP, 2 runs (28 atoms): 997 to 1,936 s each on 32 vCPUs (AMD EPYC).", "r²SCAN+rVV10 single point of a slab, in VASP, 4 runs (28 atoms): 992 to 3,472 s each on 32 vCPUs (AMD EPYC, Intel Xeon).", "r²SCAN+rVV10 single point of a partly opened cut, in VASP, 2 runs (28 atoms): 1,128 to 1,522 s each on 32 vCPUs (AMD EPYC).", "r²SCAN relaxation of the crystal with its guest, in VASP (28 atoms): 1,890 s on 32 vCPUs (AMD EPYC)."]}